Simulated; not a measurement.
{"material": "Fm-3m SrSe(100) on P2₁/m HfSe₃(001)", "family": "junctions of semiconductors and insulators", "design": {"substrate": "HfSe3", "film": "SrSe", "fit": 1}, "method": "One abrupt interface between two stoichiometric slabs in vacuum, at 0 K, with the film strained to the substrate. Indices are on the axes of each space group's standard setting. Each crystal was relaxed beforehand in r²SCAN+rVV10 in VASP. The learned potential PET-MAD ranked its faces and endings, and with D3 chose the arrangement, and but for magnetic metals and some other magnets set the film's thinning and inner displacements and each slab's far face, which DFT holds as they are. r²SCAN+rVV10 in our DFT code (PAW, 480 eV, dipole correction) relaxed up to 6 Å on each side of the interface, and the same atoms of each slab alone, for up to three pairs of endings. The values are those of the pair with the highest work of separation less the cost of its two cuts, which is the potential's less what the bare slabs gain in DFT. Band edges are those of the unstrained bulk crystals in HSE06, plus any spin–orbit shift from r²SCAN in VASP, lined up by the atoms' potentials in each slab's middle, and followed to the interface along any field there.", "check_against_measurements": {"summary": "The valence offsets were compared with published measurements on 103 pairs, whatever face was measured, and the conduction offsets on 40, many of them derived from measured gaps. They were 0.91 and 0.93 eV off (root mean square). Half of the valence offsets were within 0.38 eV, but 19 missed by over 1 eV, and the worst by 3.9 eV. Sorted afterwards, those with a face that is said to be made neutral by a partly filled plane, or with a warning of a field, did no better than predicting no change, and those with a gap of over 6 eV were about 1.2 eV off. The work and the dipole are unchecked. About a fifth of the library was added after this comparison: most of its magnets, ordered alloys and semimetals, every crystal of over 24 atoms, and those with Pr, Nd or a noble gas.", "properties": {"valence offset": {"bar": "missed, with a mean error in a change of 0.92 eV, against a bar of 0.35 and 1.76 for predicting no change", "least_change_taken_as_resolved": "0.95 eV"}, "conduction offset": {"bar": "missed, with a mean error in a change of 0.70 eV, against a bar of 0.35 and 1.42 for predicting no change", "least_change_taken_as_resolved": "0.95 eV"}}}, "known_limit": "Our DFT code often warns that a k-mesh, which is shifted off Γ, lacks the crystal's symmetry. For 107 bulk crystals with that warning, the HSE06 gaps were within 0.1 eV of VASP's. Its effect on the slabs is untested.", "warnings": ["Nothing tests how far the two crystals would react in time, or whether this interface could be grown. Other faces, endings or oxygen contents can give very different values."], "substrate": {"formula": "HfSe3", "space_group": "P2_1/m", "lattice_lengths_A": [5.377, 3.723, 9.495], "face": "(001)", "cells_in_the_ending": 1, "outer_planes_before_relaxing": "Se₂, Hf at 1.6 Å, Se at 2.6 Å", "on_the_relaxed_bare_face": "each element's outermost atom lies at a depth of 0.0 Å for Se and 1.6 Å for Hf", "hse06_gap_eV": 0.83, "r2scan_rvv10_gap_without_spin_orbit_coupling_eV": 0.45, "spin_orbit_coupling_included": true, "bare_ionisation_energy_eV": 5.62, "bare_electron_affinity_eV": 4.79}, "film": {"formula": "SrSe", "space_group": "Fm-3m", "lattice_lengths_A": [6.251, 6.251, 6.251], "face": "(100)", "cells_in_the_ending": 1, "outer_planes_before_relaxing": "SrSe, SrSe at 3.1 Å", "on_the_relaxed_bare_face": "each element's outermost atom lies at a depth of 0.0 Å for Se and 0.1 Å for Sr", "note": "The lattice lengths are the unstrained crystal's, and the bare levels the strained film's.", "hse06_gap_eV": 2.94, "r2scan_rvv10_gap_without_spin_orbit_coupling_eV": 2.6, "spin_orbit_coupling_included": true, "bare_ionisation_energy_eV": 4.97, "bare_electron_affinity_eV": 2.03}, "fit": "6 cells of SrSe(100) on 6 of HfSe₃(001), with [011] along [1-20], in 120.1 Å² and 216 atoms; the film is strained by +4.1% and −1.6% in the plane and −0.2% along its normal", "values": {"valence_offset_eV": 0.2, "conduction_offset_eV": 2.31, "work_of_separation_J_per_m2": 0.32, "shortest_distance_across_A": 3.38, "interface_dipole_eV": -0.45, "alignment": "staggered (type II), with the lower conduction edge in HfSe₃ and the higher valence edge in SrSe"}, "standard_errors": {}, "definitions": {"valence_offset_eV": "The film's valence edge less the substrate's.", "conduction_offset_eV": "The film's conduction edge less the substrate's.", "work_of_separation_J_per_m2": "The energy to part the interface into two relaxed slabs, with the film still strained.", "shortest_distance_across_A": "The shortest distance between an atom of the substrate and one of the film.", "interface_dipole_eV": "How far joining raises the film's levels against the substrate's, from where a common vacuum level puts them."}, "search": ["the learned potential PET-MAD, with D3's dispersion, relaxed 32 placings, and has a work of separation of 0.42 J/m² for this one", "HfSe₃ ends, before relaxing and in one cell of its face, in Se₂, Hf at 1.6 Å, Se at 2.6 Å", "SrSe ends, before relaxing and in one cell of its face, in SrSe, SrSe at 3.1 Å"], "other_endings": [], "bonding": "shortest distance across 3.38 Å (Sr–Se, the film's atom first); contacts within 1.17 times their covalent radii and 0.7 Å of both atoms' shortest: Sr–Se 4.2 per nm² at 3.38–3.68 Å", "structure": {"cell_A": [[7.446, 5.377, 0.0], [-7.446, 10.753, 0.0], [0.0, 0.0, 57.6]], "symbols": "Se Se Hf Se Se Hf Se Se Se Se Hf Se Se Hf Se Se Se Se Hf Se Se Hf Se Se Se Se Hf Se Se Hf Se Se Se Se Hf Se Se Hf Se Se Se Se Hf Se Se Hf Se Se Se Se Hf Se Se Hf Se Se Se Se Hf Se Se Hf Se Se Se Se Hf Se Se Hf Se Se Se Se Hf Se Se Hf Se Se Se Se Hf Se Se Hf Se Se Se Se Hf Se Se Hf Se Se Se Se Hf Se Se Hf Se Se Se Se Hf Se Se Hf Se Se Se Se Hf Se Se Hf Se Se Se Se Hf Se Se Hf Se Se Se Se Hf Se Se Hf Se Se Se Se Hf Se Se Hf Se Se Sr Se Sr Se Sr Se Sr Se Sr Se Sr Se Sr Se Sr Se Sr Se Sr Se Sr Se Sr Se Sr Se Sr Se Sr Se Sr Se Sr Se Sr Se Sr Se Sr Se Sr Se Sr Se Sr Se Sr Se Sr Se Sr Se Sr Se Sr Se Sr Se Sr Se Sr Se Sr Se Sr Se Sr Se Sr Se Sr Se", "substrate_atoms": 144, "positions_from_the_learned_potential_A": [[-2.79, 10.54, 6.79], [-2.8, 7.52, 6.82], [-0.93, 6.34, 8.42], [-0.93, 9.03, 9.41], [-2.79, 6.33, 10.39], [-2.79, 9.02, 11.37], [-0.93, 7.83, 12.97], [-0.93, 10.19, 13.0], [-2.79, 6.39, 16.21], [-2.79, 8.75, 16.25], [-0.93, 7.56, 17.84], [-0.93, 10.25, 18.82], [-2.79, 7.56, 19.81], [-2.79, 10.25, 20.79], [-0.93, 9.06, 22.39], [-0.93, 6.05, 22.42], [-2.79, 7.62, 25.63], [-2.79, 9.99, 25.66], [-0.93, 8.79, 27.26], [-0.92, 6.09, 28.24], [-2.79, 8.79, 29.23], [-2.78, 6.11, 30.19], [-0.92, 10.35, 31.93], [-0.92, 7.35, 31.72], [4.66, 5.16, 6.79], [-2.8, 12.9, 6.82], [-0.93, 11.71, 8.42], [-0.93, 14.4, 9.41], [-2.79, 11.71, 10.39], [4.65, 3.65, 11.37], [-0.93, 13.2, 12.97], [6.52, 4.82, 13.0], [-2.79, 11.77, 16.21], [4.65, 3.38, 16.25], [-0.93, 12.94, 17.84], [6.52, 4.88, 18.82], [-2.79, 12.94, 19.81], [4.65, 4.88, 20.79], [-0.93, 14.44, 22.39], [-0.93, 11.42, 22.42], [-2.79, 13.0, 25.63], [4.65, 4.61, 25.66], [-0.93, 14.17, 27.26], [-0.92, 11.47, 28.24], [4.66, 3.42, 29.24], [-2.8, 11.47, 30.18], [6.57, 4.97, 31.94], [-0.95, 12.72, 31.69], [0.93, 5.16, 6.79], [0.92, 2.14, 6.82], [-4.66, 11.71, 8.42], [2.79, 3.65, 9.41], [0.93, 0.96, 10.39], [0.93, 3.65, 11.37], [2.79, 2.45, 12.97], [2.79, 4.82, 13.0], [0.93, 1.01, 16.21], [0.93, 3.38, 16.25], [2.79, 2.18, 17.84], [2.79, 4.88, 18.82], [0.93, 2.18, 19.81], [0.93, 4.88, 20.79], [2.79, 3.68, 22.39], [-4.65, 11.42, 22.42], [0.93, 2.24, 25.63], [0.93, 4.61, 25.66], [2.79, 3.42, 27.26], [-4.66, 11.5, 28.23], [0.93, 3.41, 29.23], [0.94, 0.74, 30.2], [2.8, 4.85, 31.78], [-4.63, 12.58, 31.94], [0.93, 10.54, 6.79], [0.92, 7.52, 6.82], [2.79, 6.34, 8.42], [2.79, 9.03, 9.41], [0.93, 6.33, 10.39], [0.93, 9.02, 11.37], [2.79, 7.83, 12.97], [2.79, 10.19, 13.0], [0.93, 6.39, 16.21], [0.93, 8.75, 16.25], [2.79, 7.56, 17.84], [2.79, 10.25, 18.82], [0.93, 7.56, 19.81], [0.93, 10.25, 20.79], [2.79, 9.06, 22.39], [2.79, 6.05, 22.42], [0.93, 7.62, 25.63], [0.93, 9.99, 25.66], [2.79, 8.79, 27.26], [2.8, 6.12, 28.26], [0.93, 8.79, 29.23], [0.93, 6.09, 30.2], [2.82, 10.24, 31.7], [2.76, 7.22, 31.95], [-6.51, 10.54, 6.79], [0.92, 12.9, 6.82], [2.79, 11.71, 8.42], [-4.65, 9.03, 9.41], [0.93, 11.71, 10.39], [0.93, 14.4, 11.37], [-4.65, 7.83, 12.97], [-4.65, 10.19, 13.0], [0.93, 11.77, 16.21], [0.93, 14.13, 16.25], [-4.65, 7.56, 17.84], [-4.65, 10.25, 18.82], [0.93, 12.94, 19.81], [-6.52, 10.25, 20.79], [-4.65, 9.06, 22.39], [2.79, 11.42, 22.42], [0.93, 13.0, 25.63], [-6.52, 9.99, 25.66], [-4.65, 8.79, 27.26], [2.8, 11.5, 28.24], [0.93, 14.17, 29.23], [0.93, 11.48, 30.19], [-4.66, 10.23, 31.69], [-4.66, 7.22, 31.94], [-2.79, 5.16, 6.79], [4.65, 7.52, 6.82], [6.51, 6.34, 8.42], [-0.93, 3.65, 9.41], [4.65, 6.33, 10.39], [4.65, 9.02, 11.37], [-0.93, 2.45, 12.97], [-0.93, 4.82, 13.0], [4.65, 6.39, 16.21], [4.65, 8.75, 16.25], [-0.93, 2.18, 17.84], [-0.93, 4.88, 18.82], [4.65, 7.56, 19.81], [-2.79, 4.88, 20.79], [-0.93, 3.68, 22.39], [6.52, 6.05, 22.42], [4.65, 7.62, 25.63], [-2.79, 4.61, 25.66], [-0.93, 3.42, 27.26], [6.51, 6.09, 28.26], [4.66, 8.79, 29.24], [4.65, 6.1, 30.22], [-0.93, 4.99, 31.92], [-0.96, 1.96, 31.79], [-0.39, 13.09, 50.72], [-3.5, 13.53, 50.81], [-3.49, 13.54, 47.7], [-0.4, 13.09, 47.67], [-0.4, 13.09, 44.57], [-3.5, 13.53, 44.57], [-3.5, 13.53, 41.45], [-0.4, 13.09, 41.45], [-0.4, 13.09, 38.32], [-3.5, 13.54, 38.35], [-3.51, 13.53, 35.19], [-0.39, 13.11, 35.29], [2.09, 9.5, 50.72], [-1.02, 9.95, 50.81], [-1.01, 9.95, 47.7], [2.09, 9.5, 47.67], [2.09, 9.5, 44.57], [-1.02, 9.95, 44.57], [-1.02, 9.95, 41.45], [2.09, 9.5, 41.45], [2.09, 9.49, 38.31], [-1.02, 9.95, 38.38], [-1.02, 9.95, 35.25], [2.07, 9.49, 35.28], [4.57, 5.92, 50.72], [1.47, 6.37, 50.81], [1.47, 6.37, 47.7], [4.57, 5.92, 47.67], [4.57, 5.92, 44.57], [1.46, 6.36, 44.57], [1.46, 6.36, 41.45], [4.57, 5.92, 41.45], [4.57, 5.92, 38.3], [1.46, 6.36, 38.35], [1.47, 6.37, 35.19], [4.57, 5.92, 35.28], [-4.12, 10.4, 50.72], [-7.22, 10.85, 50.81], [-7.22, 10.85, 47.7], [-4.12, 10.4, 47.67], [-4.12, 10.4, 44.57], [-7.22, 10.85, 44.57], [-7.22, 10.85, 41.45], [-4.12, 10.4, 41.45], [-4.12, 10.4, 38.32], [-7.22, 10.85, 38.36], [-7.23, 10.85, 35.2], [-4.11, 10.39, 35.31], [-1.64, 6.81, 50.72], [-4.74, 7.26, 50.81], [-4.73, 7.27, 47.7], [-1.64, 6.81, 47.67], [-1.64, 6.81, 44.57], [-4.74, 7.26, 44.57], [-4.74, 7.26, 41.45], [-1.64, 6.81, 41.45], [-1.64, 6.81, 38.32], [-4.75, 7.26, 38.38], [-4.74, 7.26, 35.26], [-1.66, 6.82, 35.32], [0.85, 3.23, 50.72], [-2.26, 3.68, 50.81], [-2.25, 3.68, 47.7], [0.85, 3.23, 47.67], [0.84, 3.23, 44.57], [-2.26, 3.68, 44.57], [-2.26, 3.68, 41.45], [0.84, 3.23, 41.45], [0.84, 3.23, 38.29], [-2.26, 3.68, 38.35], [-2.25, 3.68, 35.17], [0.84, 3.24, 35.23]], "relaxed_positions_A": [[-2.79, 10.54, 6.79], [-2.8, 7.52, 6.82], [-0.93, 6.34, 8.42], [-0.93, 9.03, 9.41], [-2.79, 6.33, 10.39], [-2.79, 9.02, 11.37], [-0.93, 7.83, 12.97], [-0.93, 10.19, 13.0], [-2.79, 6.39, 16.21], [-2.79, 8.75, 16.25], [-0.93, 7.56, 17.84], [-0.93, 10.25, 18.82], [-2.79, 7.56, 19.81], [-2.79, 10.25, 20.79], [-0.93, 9.06, 22.39], [-0.93, 6.05, 22.42], [-2.79, 7.62, 25.63], [-2.79, 9.99, 25.66], [-0.93, 8.79, 27.26], [-0.92, 6.09, 28.23], [-2.79, 8.79, 29.23], [-2.78, 6.11, 30.2], [-0.92, 10.35, 31.91], [-0.93, 7.34, 31.73], [4.66, 5.16, 6.79], [-2.8, 12.9, 6.82], [-0.93, 11.71, 8.42], [-0.93, 14.4, 9.41], [-2.79, 11.71, 10.39], [4.65, 3.65, 11.37], [-0.93, 13.2, 12.97], [6.52, 4.82, 13.0], [-2.79, 11.77, 16.21], [4.65, 3.38, 16.25], [-0.93, 12.94, 17.84], [6.52, 4.88, 18.82], [-2.79, 12.94, 19.81], [4.65, 4.88, 20.79], [-0.93, 14.44, 22.39], [-0.93, 11.42, 22.42], [-2.79, 13.0, 25.63], [4.65, 4.61, 25.66], [-0.93, 14.17, 27.26], [-0.93, 11.47, 28.24], [4.65, 3.42, 29.23], [-2.8, 11.47, 30.19], [6.54, 4.95, 31.9], [-0.94, 12.72, 31.7], [0.93, 5.16, 6.79], [0.92, 2.14, 6.82], [-4.66, 11.71, 8.42], [2.79, 3.65, 9.41], [0.93, 0.96, 10.39], [0.93, 3.65, 11.37], [2.79, 2.45, 12.97], [2.79, 4.82, 13.0], [0.93, 1.01, 16.21], [0.93, 3.38, 16.25], [2.79, 2.18, 17.84], [2.79, 4.88, 18.82], [0.93, 2.18, 19.81], [0.93, 4.88, 20.79], [2.79, 3.68, 22.39], [-4.65, 11.42, 22.42], [0.93, 2.24, 25.63], [0.93, 4.61, 25.66], [2.79, 3.42, 27.26], [-4.66, 11.5, 28.23], [0.93, 3.41, 29.23], [0.93, 0.74, 30.21], [2.8, 4.86, 31.78], [-4.64, 12.61, 31.91], [0.93, 10.54, 6.79], [0.92, 7.52, 6.82], [2.79, 6.34, 8.42], [2.79, 9.03, 9.41], [0.93, 6.33, 10.39], [0.93, 9.02, 11.37], [2.79, 7.83, 12.97], [2.79, 10.19, 13.0], [0.93, 6.39, 16.21], [0.93, 8.75, 16.25], [2.79, 7.56, 17.84], [2.79, 10.25, 18.82], [0.93, 7.56, 19.81], [0.93, 10.25, 20.79], [2.79, 9.06, 22.39], [2.79, 6.05, 22.42], [0.93, 7.62, 25.63], [0.93, 9.99, 25.66], [2.79, 8.79, 27.26], [2.8, 6.11, 28.25], [0.93, 8.79, 29.23], [0.93, 6.09, 30.21], [2.81, 10.24, 31.71], [2.77, 7.24, 31.9], [-6.51, 10.54, 6.79], [0.92, 12.9, 6.82], [2.79, 11.71, 8.42], [-4.65, 9.03, 9.41], [0.93, 11.71, 10.39], [0.93, 14.4, 11.37], [-4.65, 7.83, 12.97], [-4.65, 10.19, 13.0], [0.93, 11.77, 16.21], [0.93, 14.13, 16.25], [-4.65, 7.56, 17.84], [-4.65, 10.25, 18.82], [0.93, 12.94, 19.81], [-6.52, 10.25, 20.79], [-4.65, 9.06, 22.39], [2.79, 11.42, 22.42], [0.93, 13.0, 25.63], [-6.52, 9.99, 25.66], [-4.65, 8.79, 27.26], [2.79, 11.5, 28.24], [0.93, 14.17, 29.23], [0.93, 11.48, 30.2], [-4.65, 10.24, 31.71], [-4.66, 7.24, 31.91], [-2.79, 5.16, 6.79], [4.65, 7.52, 6.82], [6.51, 6.34, 8.42], [-0.93, 3.65, 9.41], [4.65, 6.33, 10.39], [4.65, 9.02, 11.37], [-0.93, 2.45, 12.97], [-0.93, 4.82, 13.0], [4.65, 6.39, 16.21], [4.65, 8.75, 16.25], [-0.93, 2.18, 17.84], [-0.93, 4.88, 18.82], [4.65, 7.56, 19.81], [-2.79, 4.88, 20.79], [-0.93, 3.68, 22.39], [6.52, 6.05, 22.42], [4.65, 7.62, 25.63], [-2.79, 4.61, 25.66], [-0.93, 3.42, 27.26], [6.51, 6.09, 28.25], [4.66, 8.79, 29.23], [4.65, 6.1, 30.22], [-0.94, 4.97, 31.89], [-0.95, 1.96, 31.79], [-0.4, 13.09, 50.71], [-3.5, 13.54, 50.79], [-3.5, 13.54, 47.69], [-0.4, 13.09, 47.66], [-0.4, 13.09, 44.56], [-3.5, 13.54, 44.56], [-3.5, 13.54, 41.44], [-0.4, 13.09, 41.44], [-0.4, 13.09, 38.33], [-3.5, 13.54, 38.33], [-3.51, 13.55, 35.24], [-0.4, 13.1, 35.24], [2.08, 9.51, 50.71], [-1.02, 9.95, 50.79], [-1.01, 9.96, 47.69], [2.08, 9.51, 47.66], [2.08, 9.51, 44.56], [-1.02, 9.95, 44.56], [-1.02, 9.95, 41.44], [2.08, 9.51, 41.44], [2.08, 9.5, 38.33], [-1.02, 9.95, 38.35], [-1.02, 9.95, 35.28], [2.07, 9.5, 35.24], [4.57, 5.92, 50.71], [1.46, 6.37, 50.79], [1.47, 6.37, 47.69], [4.57, 5.92, 47.66], [4.56, 5.92, 44.56], [1.46, 6.37, 44.56], [1.46, 6.37, 41.44], [4.56, 5.92, 41.44], [4.56, 5.92, 38.32], [1.46, 6.37, 38.33], [1.47, 6.37, 35.23], [4.57, 5.92, 35.24], [-4.12, 10.4, 50.71], [-7.22, 10.85, 50.79], [-7.22, 10.85, 47.69], [-4.12, 10.4, 47.66], [-4.12, 10.4, 44.56], [-7.23, 10.85, 44.56], [-7.23, 10.85, 41.44], [-4.12, 10.4, 41.44], [-4.12, 10.4, 38.33], [-7.23, 10.85, 38.33], [-7.24, 10.85, 35.24], [-4.12, 10.4, 35.25], [-1.64, 6.82, 50.71], [-4.74, 7.27, 50.79], [-4.74, 7.27, 47.69], [-1.64, 6.82, 47.66], [-1.64, 6.82, 44.56], [-4.74, 7.27, 44.56], [-4.74, 7.27, 41.44], [-1.64, 6.82, 41.44], [-1.64, 6.81, 38.33], [-4.74, 7.26, 38.35], [-4.75, 7.26, 35.29], [-1.65, 6.82, 35.26], [0.84, 3.23, 50.71], [-2.26, 3.68, 50.79], [-2.25, 3.69, 47.69], [0.84, 3.23, 47.66], [0.84, 3.23, 44.56], [-2.26, 3.68, 44.56], [-2.26, 3.68, 41.44], [0.84, 3.23, 41.44], [0.84, 3.23, 38.31], [-2.26, 3.68, 38.33], [-2.25, 3.68, 35.23], [0.84, 3.24, 35.22]], "largest_force_eV_per_A": 0.014}, "run_times": ["structure search with the learned potential PET-MAD and D3 (216 atoms): 208 s on 16 vCPUs (AMD EPYC).", "r²SCAN+rVV10 potentials and edges of a bulk crystal in our DFT code, 2 runs (2 to 8 atoms): 6 to 7 s each on 16 vCPUs (AMD EPYC, Intel Xeon).", "HSE06 band edges of a bulk crystal in our DFT code, 2 runs (2 to 8 atoms): 6 to 15 s each on 16 vCPUs (AMD EPYC).", "r²SCAN+rVV10 relaxation of a slab in our DFT code, 3 runs (72 to 216 atoms): 66 to 4,123 s each on 16 vCPUs (AMD EPYC, Intel Xeon).", "r²SCAN+rVV10 single point of a slab in our DFT code, 3 runs (72 to 216 atoms): 37 to 942 s each on 16 vCPUs (Intel Xeon)."]}